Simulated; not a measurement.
{"material": "amorphous Ge₃₃Te₆₇", "family": "chalcogenide glasses", "design": {"Ge": 33, "As": 0, "Sb": 0, "Si": 0, "Ga": 0, "chalcogens": {"Te": 100}}, "nominal_atomic_percent": {"Ge": 33, "Te": 67.0}, "method": "One small cell of this glass, which a learned potential quenched from the melt. r²SCAN-D3 in the DFT code relaxed the atoms without spin, in a cell whose volume the potential had set, and HSE06 was run on the result. A gap lies between a cell's highest filled and lowest empty levels at Γ. The gap without tail states leaves about four orbitals per hundred atoms out of each band. The formation energy is from the elements' crystals, with no correction. The quench is many orders of magnitude faster than any real melt's, and the glass has no hydrogen or pores, so a deposited film may be denser or lighter. This composition may crystallise or unmix when it is really melted. In tests r²SCAN-D3 lowered the potential's resting cells by 20 to 75 meV/atom, so the potential's structures are approximate.", "check_against_measurements": "None of these values has been checked against measurements.", "atoms_in_the_cell": {"Ge": 26, "Te": 53}, "shows_crystalline_order": false, "formation_energy_ev_per_atom": 0.036, "r2scan_gap_ev": 0.593, "r2scan_gap_without_tail_states_ev": 0.927, "hse06_gap_ev": 0.895, "hse06_gap_without_tail_states_ev": 1.269, "relaxation": {"converged": true, "steps": 22, "energy_change_ev": -2.103, "largest_force_left_ev_per_angstrom": 0.041}, "structure_from_the_learned_potential": {"cubic_cell_side_angstrom": 13.928, "positions_angstrom": {"Ge": [[10.283, 4.927, 8.817], [8.276, 0.22, 3.476], [1.25, 12.446, 11.123], [11.142, 11.997, 13.2], [13.205, 6.354, 7.345], [11.085, 1.361, 4.754], [1.409, 11.729, 13.508], [11.794, 4.976, 12.582], [10.013, 3.911, 0.251], [5.835, 9.436, 6.141], [9.331, 8.093, 7.264], [1.004, 1.152, 5.106], [7.623, 10.172, 13.395], [0.179, 2.428, 11.029], [4.033, 8.932, 12.864], [8.372, 0.401, 13.195], [2.922, 3.463, 7.294], [2.002, 4.819, 13.337], [9.212, 11.502, 6.051], [10.689, 8.544, 13.482], [0.952, 11.557, 3.257], [3.527, 9.993, 9.012], [2.668, 7.421, 6.392], [2.749, 2.156, 11.082], [4.776, 6.472, 0.999], [8.065, 1.817, 7.132]], "Te": [[10.932, 12.374, 8.023], [10.907, 1.143, 7.441], [7.658, 4.784, 8.714], [13.603, 12.728, 1.258], [8.556, 8.157, 3.561], [10.613, 12.904, 3.677], [7.113, 10.545, 4.005], [7.726, 6.227, 6.341], [6.56, 5.176, 2.375], [10.584, 1.329, 0.347], [3.243, 1.631, 3.803], [0.061, 6.63, 11.588], [10.611, 5.212, 2.468], [13.627, 3.227, 13.605], [10.727, 8.967, 5.203], [1.085, 1.675, 7.676], [7.277, 2.036, 11.429], [0.146, 12.651, 5.466], [8.934, 2.725, 3.988], [2.39, 5.847, 1.837], [3.551, 11.853, 3.086], [3.635, 12.741, 0.464], [6.855, 13.684, 1.317], [0.618, 9.115, 6.286], [7.072, 0.359, 9.195], [11.086, 3.215, 10.589], [13.201, 2.545, 3.763], [11.005, 7.456, 9.214], [12.272, 6.971, 1.018], [0.987, 10.401, 9.504], [7.858, 10.044, 8.164], [4.559, 6.399, 12.258], [11.44, 4.448, 6.547], [4.378, 7.741, 4.522], [3.565, 2.621, 13.482], [5.431, 9.055, 1.221], [7.079, 13.474, 5.738], [0.393, 9.015, 3.512], [4.88, 2.67, 5.734], [8.465, 7.817, 12.395], [12.186, 9.912, 11.866], [5.096, 10.538, 11.074], [4.151, 11.344, 6.878], [4.15, 3.815, 9.586], [1.541, 9.15, 13.735], [8.83, 12.211, 11.665], [13.044, 13.872, 10.888], [7.387, 4.013, 13.917], [1.494, 5.182, 5.744], [9.85, 10.429, 1.216], [0.545, 5.065, 9.439], [3.859, 7.414, 8.706], [3.453, 13.672, 10.457]]}}, "structure_relaxed_by_dft": {"cubic_cell_side_angstrom": 13.928, "positions_angstrom": {"Ge": [[10.257, 4.978, 8.902], [8.443, 0.366, 3.528], [1.296, 12.573, 10.854], [11.083, 12.08, 13.338], [13.326, 6.144, 7.547], [11.272, 1.539, 4.686], [1.562, 11.844, 13.208], [11.734, 4.496, 12.6], [9.82, 3.942, 0.232], [5.95, 9.419, 6.52], [9.263, 8.116, 7.478], [1.161, 1.149, 4.822], [7.601, 10.537, 0.605], [0.494, 2.401, 11.187], [4.174, 9.177, 13.152], [8.136, 0.422, 13.306], [3.023, 3.36, 7.264], [2.038, 4.886, 13.072], [9.281, 11.528, 6.004], [10.442, 8.661, 13.77], [1.224, 11.678, 2.831], [3.314, 9.994, 8.867], [2.651, 7.382, 5.982], [2.957, 2.02, 11.173], [4.39, 6.386, 1.152], [8.396, 1.798, 7.359]], "Te": [[11.354, 12.409, 7.691], [11.227, 1.193, 7.335], [7.679, 4.935, 8.996], [13.837, 12.931, 0.938], [8.339, 8.19, 3.752], [10.818, 13.123, 3.643], [6.973, 10.57, 4.284], [7.525, 6.304, 6.604], [6.229, 4.752, 2.142], [10.489, 1.38, 0.074], [3.271, 2.284, 3.608], [13.289, 6.365, 11.625], [10.572, 5.168, 2.437], [13.707, 2.997, 13.65], [10.607, 8.677, 5.26], [1.288, 1.462, 7.441], [6.861, 1.713, 11.371], [0.394, 12.57, 5.121], [9.056, 2.857, 4.091], [1.992, 5.595, 1.729], [3.74, 12.252, 2.723], [4.018, 12.544, 13.866], [6.705, 0.249, 1.604], [0.563, 8.89, 5.531], [7.712, 0.045, 9.306], [10.752, 3.089, 10.596], [13.334, 2.694, 3.629], [10.867, 7.463, 9.462], [12.098, 6.937, 0.914], [0.808, 10.507, 9.376], [8.08, 10.315, 8.233], [4.44, 6.559, 12.458], [11.344, 4.634, 6.549], [4.694, 7.143, 4.411], [3.623, 2.658, 13.577], [4.843, 8.817, 1.956], [7.329, 13.64, 5.877], [0.841, 9.092, 2.729], [4.921, 2.486, 5.736], [8.008, 8.148, 13.18], [11.982, 9.864, 12.065], [5.036, 10.239, 10.807], [4.158, 11.401, 6.892], [4.206, 3.691, 9.571], [1.503, 9.246, 13.324], [8.383, 11.924, 12.3], [13.179, 0.213, 10.506], [7.255, 4.128, 13.566], [1.421, 5.063, 5.873], [10.294, 10.606, 1.592], [0.512, 4.748, 9.697], [3.458, 7.433, 8.458], [3.692, 13.561, 10.482]]}}, "run_times": ["a learned potential's quench at 0.5 K/ps in LAMMPS, 4 melts to a run, 4 runs (400 atoms): 6,511 to 6,773 s each on 4 vCPUs (AMD EPYC, Intel Xeon).", "a learned potential's quench of 6 small cells in LAMMPS (79 atoms): 164 s on 4 vCPUs (AMD EPYC).", "r²SCAN-D3 relaxation, 6 runs (79 to 81 atoms): 181 to 381 s each on 16 vCPUs (AMD EPYC, Intel Xeon).", "r²SCAN-D3 single point, 6 runs (79 to 81 atoms): 9 to 18 s each on 16 vCPUs (AMD EPYC, Intel Xeon).", "HSE06 single point, 6 runs (79 to 81 atoms): 30 to 88 s each on 16 vCPUs (AMD EPYC, Intel Xeon)."]}